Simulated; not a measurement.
{"material": "R-3m Cs₂O(0001) on P-1 In₄Sn₃O₁₂(001)", "family": "junctions of semiconductors and insulators", "design": {"substrate": "In4Sn3O12", "film": "Cs2O", "fit": 1}, "method": "One abrupt interface between two stoichiometric slabs in vacuum, at 0 K, with the film strained to the substrate. Indices are on the axes of each space group's standard setting. Each crystal was relaxed beforehand in r²SCAN+rVV10 in VASP. The learned potential PET-MAD ranked its faces and endings, and with D3 chose the arrangement, and but for magnetic metals and some other magnets set the film's thinning and inner displacements and each slab's far face, which DFT holds as they are. r²SCAN+rVV10 in our DFT code (PAW, 480 eV, dipole correction) relaxed up to 6 Å on each side of the interface, and the same atoms of each slab alone, for up to three pairs of endings. The values are those of the pair with the highest work of separation less the cost of its two cuts, which is the potential's less what the bare slabs gain in DFT. Band edges are those of the unstrained bulk crystals in HSE06, plus any spin–orbit shift from r²SCAN in VASP, lined up by the atoms' potentials in each slab's middle, and followed to the interface along any field there.", "check_against_measurements": {"summary": "The valence offsets were compared with published measurements on 103 pairs, whatever face was measured, and the conduction offsets on 40, many of them derived from measured gaps. They were 0.91 and 0.93 eV off (root mean square). Half of the valence offsets were within 0.38 eV, but 19 missed by over 1 eV, and the worst by 3.9 eV. Sorted afterwards, those with a face that is said to be made neutral by a partly filled plane, or with a warning of a field, did no better than predicting no change, and those with a gap of over 6 eV were about 1.2 eV off. The work and the dipole are unchecked. About a fifth of the library was added after this comparison: most of its magnets, ordered alloys and semimetals, every crystal of over 24 atoms, and those with Pr, Nd or a noble gas.", "properties": {"valence offset": {"bar": "missed, with a mean error in a change of 0.92 eV, against a bar of 0.35 and 1.76 for predicting no change", "least_change_taken_as_resolved": "0.95 eV"}, "conduction offset": {"bar": "missed, with a mean error in a change of 0.70 eV, against a bar of 0.35 and 1.42 for predicting no change", "least_change_taken_as_resolved": "0.95 eV"}}}, "known_limit": "Our DFT code often warns that a k-mesh, which is shifted off Γ, lacks the crystal's symmetry. For 107 bulk crystals with that warning, the HSE06 gaps were within 0.1 eV of VASP's. Its effect on the slabs is untested.", "warnings": ["Only those faces of In₄Sn₃O₁₂ that have small cells were tried, so it may have one of lower energy.", "In₄Sn₃O₁₂ is an ordered cell, which stands for a crystal whose mixed atoms are usually disordered.", "Nothing tests how far the two crystals would react in time, or whether this interface could be grown. Other faces, endings or oxygen contents can give very different values."], "caution": "Some of these results are doubtful; see the notes after them.", "substrate": {"formula": "In4Sn3O12", "space_group": "P-1", "lattice_lengths_A": [6.178, 6.266, 12.492], "face": "(001)", "cells_in_the_ending": 1, "outer_planes_before_relaxing": "SnO₂, InO at 0.6 Å, O at 1.4 Å, InO at 1.9 Å", "on_the_relaxed_bare_face": "each element's outermost atom lies at a depth of 0.0 Å for O, 0.5 Å for Sn and 1.0 Å for In", "hse06_gap_eV": 2.78, "r2scan_rvv10_gap_without_spin_orbit_coupling_eV": 1.78, "spin_orbit_coupling_included": true, "bare_ionisation_energy_eV": 8.17, "bare_electron_affinity_eV": 5.39}, "film": {"formula": "Cs2O", "space_group": "R-3m", "lattice_lengths_A": [4.155, 4.155, 19.272], "face": "(0001)", "cells_in_the_ending": 1, "outer_planes_before_relaxing": "Cs, O at 1.5 Å", "on_the_relaxed_bare_face": "each element's outermost atom lies at a depth of 0.0 Å for Cs and 1.5 Å for O", "note": "The lattice lengths are the unstrained crystal's, and the bare levels the strained film's.", "hse06_gap_eV": 2.27, "r2scan_rvv10_gap_without_spin_orbit_coupling_eV": 1.58, "spin_orbit_coupling_included": true, "bare_ionisation_energy_eV": 2.27, "bare_electron_affinity_eV": 0.01}, "fit": "8 cells of Cs₂O(0001) on 3 of In₄Sn₃O₁₂(001), with [1-210] along [110], in 114.6 Å² and 300 atoms; the film is strained by −0.9% and −3.3% in the plane and +2.8% along its normal", "values": {"valence_offset_eV": 2.88, "conduction_offset_eV": 2.36, "work_of_separation_J_per_m2": 0.57, "shortest_distance_across_A": 2.98, "interface_dipole_eV": -3.02, "alignment": "a broken gap (type III), with the lower conduction edge in In₄Sn₃O₁₂ and the higher valence edge in Cs₂O"}, "standard_errors": {"valence_offset_eV": 0.2, "conduction_offset_eV": 0.2, "interface_dipole_eV": 0.2}, "definitions": {"valence_offset_eV": "The film's valence edge less the substrate's.", "conduction_offset_eV": "The film's conduction edge less the substrate's.", "work_of_separation_J_per_m2": "The energy to part the interface into two relaxed slabs, with the film still strained.", "shortest_distance_across_A": "The shortest distance between an atom of the substrate and one of the film.", "interface_dipole_eV": "How far joining raises the film's levels against the substrate's, from where a common vacuum level puts them.", "standard_errors": "Rough allowances for tied endings, a field in a slab, charge in r²SCAN's bands or a semimetal's gap on the k-mesh. They aren't statistical, and leave out the method's own error."}, "search": ["the learned potential PET-MAD, with D3's dispersion, relaxed 48 placings of 3 pairs of endings, and has a work of separation of 0.78 J/m² for this one", "In₄Sn₃O₁₂ ends, before relaxing and in one cell of its face, in SnO₂, InO at 0.6 Å, O at 1.4 Å, InO at 1.9 Å", "Cs₂O ends, before relaxing and in one cell of its face, in Cs, O at 1.5 Å"], "other_endings": ["in the same DFT with In₄Sn₃O₁₂ ending in InO, O at 0.5 Å, SnO at 1.3 Å, InO₂ at 1.9 Å (the cut goes through a plane of InO₂, and leaves it partly filled, with InO), which ranks 0.09 J/m² behind: valence offset +2.97 eV, conduction offset +2.46 eV, dipole −3.26 eV and work of separation 0.61 J/m², with a bare ionisation energy of 8.51 eV for In₄Sn₃O₁₂ and Cs–O nearest across (its joined cell's furthest atom, of O, moved 0.79 Å; less sure, for a field in a slab and charge in r²SCAN's own bands)", "in the same DFT with In₄Sn₃O₁₂ ending in InO₂, SnO at 0.7 Å, O at 1.5 Å, InO at 1.9 Å, which ranks 0.10 J/m² behind: valence offset +2.86 eV, conduction offset +2.34 eV, dipole −3.14 eV and work of separation 0.60 J/m², with a bare ionisation energy of 8.27 eV for In₄Sn₃O₁₂ and Cs–O nearest across (its joined cell's furthest atom, of Sn, moved 0.52 Å; less sure, for a field in a slab and charge in r²SCAN's own bands)"], "bonding": "shortest distance across 2.98 Å (Cs–O, the film's atom first); contacts within 1.17 times their covalent radii and 0.7 Å of both atoms' shortest: Cs–O 8.7 per nm² at 2.98–3.61 Å, Cs–Sn 2.6 per nm² at 3.64–4.05 Å, Cs–In 0.9 per nm² at 3.84 Å", "structure": {"cell_A": [[5.167, 6.184, 0.0], [-13.366, 6.184, 0.0], [0.0, 0.0, 56.0]], "symbols": "O O Sn O In O In O O Sn O O In O O Sn In O O O O In Sn O O In O O Sn O O In O In O Sn O O O O Sn O In O In O O Sn O O In O O Sn In O O O O In Sn O O In O O Sn O O In O In O Sn O O O O Sn O In O In O O Sn O O In O O Sn In O O O O In Sn O O In O O Sn O O In O In O Sn O O O O Sn O In O In O O Sn O O In O O Sn In O O O O In Sn O O In O O Sn O O In O In O Sn O O O O Sn O In O In O O Sn O O In O O Sn In O O O O In Sn O O In O O Sn O O In O In O Sn O O O O Sn O In O In O O Sn O O In O O Sn In O O O O In Sn O O In O O Sn O O In O In O Sn O O Cs O Cs Cs O Cs Cs O Cs Cs O Cs Cs O Cs Cs O Cs Cs O Cs Cs O Cs Cs O Cs Cs O Cs Cs O Cs Cs O Cs Cs O Cs Cs O Cs Cs O Cs Cs O Cs Cs O Cs Cs O Cs Cs O Cs Cs O Cs Cs O Cs Cs O Cs Cs O Cs Cs O Cs", "substrate_atoms": 228, "positions_from_the_learned_potential_A": [[-4.3, 7.82, 7.04], [-6.97, 6.44, 6.91], [-2.45, 7.24, 7.45], [-2.19, 9.36, 7.64], [-4.25, 9.74, 7.95], [-9.76, 5.56, 8.25], [-5.6, 6.72, 8.49], [-5.78, 8.86, 9.05], [-1.89, 7.4, 9.42], [-7.64, 9.4, 9.58], [-7.39, 11.39, 9.81], [-3.47, 9.8, 10.13], [-8.94, 5.78, 10.39], [-4.55, 7.0, 10.58], [-6.86, 9.2, 11.47], [-4.8, 8.83, 11.45], [-11.96, 5.58, 11.9], [-10.05, 4.69, 12.11], [-1.66, 6.21, 12.11], [-5.54, 7.51, 13.0], [-3.33, 9.03, 13.01], [-1.44, 8.13, 13.19], [-8.59, 4.86, 13.67], [-7.51, 10.79, 13.72], [-2.72, 6.71, 14.47], [-4.57, 7.95, 14.79], [-4.76, 10.16, 14.98], [-6.92, 8.52, 15.23], [-6.7, 10.53, 15.61], [-5.32, 6.32, 16.05], [-7.59, 4.83, 16.12], [-1.69, 6.97, 16.38], [-3.55, 8.16, 16.69], [-3.77, 10.1, 17.46], [-5.95, 10.27, 17.53], [-4.7, 6.85, 17.97], [-6.71, 7.51, 18.08], [-9.05, 6.0, 18.12], [-7.41, 3.95, 19.07], [-4.58, 8.62, 19.12], [-6.59, 9.29, 19.22], [-11.52, 5.86, 19.67], [-7.52, 6.03, 19.73], [-1.57, 7.97, 20.5], [-3.43, 9.17, 20.81], [-8.87, 5.13, 21.08], [-5.98, 9.81, 21.15], [-10.77, 5.61, 21.59], [-4.37, 7.62, 21.97], [-12.71, 5.98, 22.21], [-6.73, 8.18, 22.4], [-2.39, 9.42, 22.72], [-9.96, 5.34, 23.47], [-7.87, 5.09, 23.53], [-3.68, 8.0, 24.01], [-1.79, 7.1, 24.19], [-5.76, 8.62, 24.19], [-3.45, 9.94, 25.09], [-7.41, 11.43, 25.11], [-5.49, 10.56, 25.29], [-6.5, 7.32, 25.68], [-4.44, 6.95, 25.78], [-6.69, 9.11, 26.66], [-7.47, 4.17, 26.77], [-1.59, 6.36, 27.1], [-10.04, 4.76, 27.42], [-3.61, 6.74, 27.64], [-3.19, 8.75, 27.8], [-5.38, 7.31, 28.37], [-5.62, 9.43, 28.72], [-7.64, 10.58, 28.97], [-7.01, 6.42, 29.2], [-2.85, 6.8, 29.6], [-2.6, 8.92, 29.72], [-4.26, 9.65, 30.4], [-6.96, 8.34, 30.24], [-10.48, 7.82, 7.04], [-13.15, 6.44, 6.91], [-8.62, 7.24, 7.45], [-8.36, 9.36, 7.64], [2.94, 3.55, 7.95], [2.59, 5.56, 8.25], [-11.78, 6.72, 8.49], [1.41, 2.68, 9.05], [-8.06, 7.4, 9.42], [-0.46, 3.22, 9.58], [-0.2, 5.2, 9.81], [-9.65, 9.8, 10.13], [3.41, 5.78, 10.39], [-10.73, 7.0, 10.58], [0.32, 3.02, 11.47], [-10.97, 8.83, 11.45], [0.4, 5.58, 11.9], [2.31, 4.69, 12.11], [-7.84, 6.21, 12.11], [-11.72, 7.51, 13.0], [-9.51, 9.03, 13.01], [-7.62, 8.13, 13.19], [3.76, 4.86, 13.67], [-0.33, 4.61, 13.72], [-8.9, 6.71, 14.47], [-10.74, 7.95, 14.79], [2.43, 3.97, 14.98], [0.27, 2.34, 15.23], [0.49, 4.35, 15.61], [-11.49, 6.32, 16.05], [-8.61, 11.01, 16.12], [-7.87, 6.97, 16.38], [-9.73, 8.16, 16.69], [-9.95, 10.1, 17.46], [1.24, 4.09, 17.53], [-10.88, 6.85, 17.97], [0.48, 1.33, 18.08], [3.3, 6.0, 18.12], [-8.42, 10.14, 19.07], [-10.76, 8.62, 19.12], [0.6, 3.1, 19.22], [0.83, 5.86, 19.67], [4.83, 6.03, 19.73], [-7.74, 7.97, 20.5], [-9.6, 9.17, 20.81], [3.49, 5.13, 21.08], [1.21, 3.63, 21.15], [1.58, 5.61, 21.59], [-10.55, 7.62, 21.97], [-0.35, 5.98, 22.21], [0.46, 2.0, 22.4], [-8.57, 9.42, 22.72], [2.4, 5.34, 23.47], [-8.88, 11.27, 23.53], [-9.85, 8.0, 24.01], [-7.96, 7.1, 24.19], [1.43, 2.44, 24.19], [-9.63, 9.94, 25.09], [-0.23, 5.24, 25.11], [1.7, 4.37, 25.28], [0.69, 1.13, 25.68], [-10.62, 6.95, 25.78], [0.49, 2.93, 26.66], [-8.47, 10.36, 26.77], [-7.76, 6.35, 27.1], [2.31, 4.76, 27.41], [-9.79, 6.74, 27.63], [-9.36, 8.74, 27.77], [-11.57, 7.31, 28.35], [1.55, 3.25, 28.71], [-0.47, 4.39, 28.97], [0.19, 0.23, 29.23], [-9.04, 6.8, 29.59], [-8.78, 8.93, 29.7], [2.92, 3.51, 30.33], [0.23, 2.15, 30.27], [-3.29, 1.64, 7.04], [-0.79, 6.44, 6.91], [-1.44, 1.06, 7.45], [-1.18, 3.17, 7.64], [-3.24, 3.55, 7.95], [-3.58, 5.56, 8.25], [0.57, 6.72, 8.49], [-4.77, 2.68, 9.05], [-0.88, 1.22, 9.42], [-6.63, 3.22, 9.58], [-6.38, 5.2, 9.81], [-2.46, 3.62, 10.13], [-2.76, 5.78, 10.39], [1.63, 7.0, 10.58], [-5.85, 3.02, 11.47], [-3.78, 2.65, 11.45], [-5.78, 5.58, 11.9], [-3.87, 4.69, 12.11], [4.52, 6.21, 12.11], [0.64, 7.51, 13.0], [-2.32, 2.85, 13.01], [-0.43, 1.95, 13.19], [-2.41, 4.86, 13.67], [-6.5, 4.61, 13.72], [3.46, 6.71, 14.47], [-3.55, 1.77, 14.79], [-3.75, 3.97, 14.98], [-0.74, 8.52, 15.23], [-5.68, 4.35, 15.61], [0.86, 6.32, 16.05], [-1.42, 4.83, 16.12], [-0.68, 0.78, 16.38], [-2.54, 1.98, 16.69], [-2.76, 3.92, 17.46], [-4.93, 4.09, 17.53], [1.47, 6.85, 17.97], [-0.53, 7.51, 18.08], [-2.87, 6.0, 18.12], [-1.23, 3.95, 19.07], [-3.57, 2.44, 19.12], [-5.58, 3.1, 19.22], [-5.35, 5.86, 19.67], [-1.34, 6.03, 19.73], [-0.55, 1.79, 20.5], [-2.42, 2.99, 20.81], [-2.69, 5.13, 21.08], [-4.97, 3.63, 21.15], [-4.6, 5.61, 21.59], [1.81, 7.62, 21.97], [-6.53, 5.98, 22.21], [-0.55, 8.18, 22.4], [-1.38, 3.24, 22.72], [-3.78, 5.34, 23.47], [-1.69, 5.09, 23.53], [-2.66, 1.82, 24.01], [-0.78, 0.92, 24.19], [-4.74, 2.44, 24.19], [-2.44, 3.76, 25.09], [-6.4, 5.24, 25.11], [-4.48, 4.38, 25.29], [-0.32, 7.31, 25.68], [1.74, 6.96, 25.78], [-5.68, 2.92, 26.66], [-1.3, 4.17, 26.77], [4.59, 6.35, 27.1], [-3.86, 4.76, 27.43], [2.57, 6.73, 27.63], [-2.19, 2.56, 27.79], [0.79, 7.3, 28.37], [-4.61, 3.24, 28.72], [-6.64, 4.4, 28.97], [-0.82, 6.42, 29.21], [3.32, 6.79, 29.59], [-1.59, 2.73, 29.71], [-3.24, 3.45, 30.39], [-0.77, 8.35, 30.27], [-6.82, 3.81, 49.09], [-4.63, 4.59, 47.51], [0.16, 8.46, 46.0], [-4.64, 4.59, 42.51], [0.14, 8.45, 40.96], [-2.84, 3.04, 39.4], [0.08, 8.49, 36.08], [-2.9, 3.02, 34.64], [-4.67, 4.55, 32.9], [-8.23, 7.68, 49.09], [-6.03, 8.45, 47.51], [-6.41, 6.14, 46.0], [-6.04, 8.45, 42.51], [-6.43, 6.13, 40.96], [-4.24, 6.9, 39.4], [-6.48, 6.02, 36.14], [-4.23, 6.87, 34.92], [-5.95, 8.46, 33.11], [-4.24, 6.9, 49.09], [-2.04, 7.68, 47.51], [-2.43, 5.36, 46.0], [-2.05, 7.68, 42.51], [-2.44, 5.36, 40.96], [-0.25, 6.13, 39.4], [-2.48, 5.27, 36.2], [-0.24, 6.11, 34.77], [-2.09, 7.51, 33.12], [-5.64, 10.77, 49.09], [-8.61, 5.36, 47.51], [-3.83, 9.23, 46.0], [-8.63, 5.36, 42.51], [-3.84, 9.22, 40.96], [-6.82, 3.81, 39.4], [-3.86, 9.28, 36.14], [-6.94, 3.75, 34.54], [-8.72, 5.41, 32.95], [1.15, 2.27, 49.09], [-10.02, 9.23, 47.51], [-10.4, 6.91, 46.0], [-10.03, 9.22, 42.51], [-10.41, 6.9, 40.96], [-8.23, 7.67, 39.4], [-10.43, 6.89, 36.25], [-8.21, 7.7, 34.87], [-10.12, 9.19, 33.27], [3.74, 5.36, 49.09], [-12.6, 6.13, 47.51], [-7.82, 10.0, 46.0], [-12.61, 6.13, 42.51], [-7.83, 10.0, 40.96], [-5.64, 10.77, 39.4], [-7.82, 10.03, 36.2], [-5.69, 10.88, 34.71], [-12.68, 6.17, 33.11], [-2.83, 3.04, 49.09], [-0.64, 3.81, 47.51], [-1.02, 1.5, 46.0], [-0.65, 3.81, 42.51], [-1.04, 1.49, 40.96], [1.15, 2.26, 39.4], [-1.18, 1.49, 36.21], [1.06, 2.26, 34.93], [-0.62, 3.78, 33.15], [-0.25, 6.13, 49.09], [1.94, 6.91, 47.51], [1.56, 4.59, 46.0], [1.93, 6.9, 42.51], [1.55, 4.58, 40.96], [3.73, 5.36, 39.4], [1.53, 4.65, 36.23], [3.72, 5.4, 34.77], [1.9, 6.87, 32.93]], "relaxed_positions_A": [[-4.3, 7.82, 7.04], [-6.97, 6.44, 6.91], [-2.45, 7.24, 7.45], [-2.19, 9.36, 7.64], [-4.25, 9.74, 7.95], [-9.76, 5.56, 8.25], [-5.6, 6.72, 8.49], [-5.78, 8.86, 9.05], [-1.89, 7.4, 9.42], [-7.64, 9.4, 9.58], [-7.39, 11.39, 9.81], [-3.47, 9.8, 10.13], [-8.94, 5.78, 10.39], [-4.55, 7.0, 10.58], [-6.86, 9.2, 11.47], [-4.8, 8.83, 11.45], [-11.96, 5.58, 11.9], [-10.05, 4.69, 12.11], [-1.66, 6.21, 12.11], [-5.54, 7.51, 13.0], [-3.33, 9.03, 13.01], [-1.44, 8.13, 13.19], [-8.59, 4.86, 13.67], [-7.51, 10.79, 13.72], [-2.72, 6.71, 14.47], [-4.57, 7.95, 14.79], [-4.76, 10.16, 14.98], [-6.92, 8.52, 15.23], [-6.7, 10.53, 15.61], [-5.32, 6.32, 16.05], [-7.59, 4.83, 16.12], [-1.69, 6.97, 16.38], [-3.55, 8.16, 16.69], [-3.77, 10.1, 17.46], [-5.95, 10.27, 17.53], [-4.7, 6.85, 17.97], [-6.71, 7.51, 18.08], [-9.05, 6.0, 18.12], [-7.41, 3.95, 19.07], [-4.58, 8.62, 19.12], [-6.59, 9.29, 19.22], [-11.52, 5.86, 19.67], [-7.52, 6.03, 19.73], [-1.57, 7.97, 20.5], [-3.43, 9.17, 20.81], [-8.87, 5.13, 21.08], [-5.98, 9.81, 21.15], [-10.77, 5.61, 21.59], [-4.37, 7.62, 21.97], [-12.71, 5.98, 22.21], [-6.73, 8.18, 22.4], [-2.39, 9.42, 22.72], [-9.96, 5.34, 23.47], [-7.87, 5.09, 23.53], [-3.68, 8.0, 24.01], [-1.79, 7.1, 24.19], [-5.76, 8.62, 24.19], [-3.45, 9.94, 25.09], [-7.41, 11.43, 25.09], [-5.5, 10.56, 25.3], [-6.49, 7.31, 25.71], [-4.43, 6.94, 25.78], [-6.7, 9.12, 26.64], [-7.49, 4.17, 26.8], [-1.6, 6.35, 27.11], [-10.04, 4.75, 27.41], [-3.62, 6.73, 27.65], [-3.2, 8.74, 27.82], [-5.43, 7.3, 28.3], [-5.65, 9.42, 28.72], [-7.66, 10.56, 28.95], [-7.01, 6.4, 29.25], [-2.88, 6.79, 29.61], [-2.61, 8.92, 29.76], [-4.29, 9.65, 30.38], [-6.97, 8.33, 30.24], [-10.48, 7.82, 7.04], [-13.15, 6.44, 6.91], [-8.62, 7.24, 7.45], [-8.36, 9.36, 7.64], [2.94, 3.55, 7.95], [2.59, 5.56, 8.25], [-11.78, 6.72, 8.49], [1.41, 2.68, 9.05], [-8.06, 7.4, 9.42], [-0.46, 3.22, 9.58], [-0.2, 5.2, 9.81], [-9.65, 9.8, 10.13], [3.41, 5.78, 10.39], [-10.73, 7.0, 10.58], [0.32, 3.02, 11.47], [-10.97, 8.83, 11.45], [0.4, 5.58, 11.9], [2.31, 4.69, 12.11], [-7.84, 6.21, 12.11], [-11.72, 7.51, 13.0], [-9.51, 9.03, 13.01], [-7.62, 8.13, 13.19], [3.76, 4.86, 13.67], [-0.33, 4.61, 13.72], [-8.9, 6.71, 14.47], [-10.74, 7.95, 14.79], [2.43, 3.97, 14.98], [0.27, 2.34, 15.23], [0.49, 4.35, 15.61], [-11.49, 6.32, 16.05], [-8.61, 11.01, 16.12], [-7.87, 6.97, 16.38], [-9.73, 8.16, 16.69], [-9.95, 10.1, 17.46], [1.24, 4.09, 17.53], [-10.88, 6.85, 17.97], [0.48, 1.33, 18.08], [3.3, 6.0, 18.12], [-8.42, 10.14, 19.07], [-10.76, 8.62, 19.12], [0.6, 3.1, 19.22], [0.83, 5.86, 19.67], [4.83, 6.03, 19.73], [-7.74, 7.97, 20.5], [-9.6, 9.17, 20.81], [3.49, 5.13, 21.08], [1.21, 3.63, 21.15], [1.58, 5.61, 21.59], [-10.55, 7.62, 21.97], [-0.35, 5.98, 22.21], [0.46, 2.0, 22.4], [-8.57, 9.42, 22.72], [2.4, 5.34, 23.47], [-8.88, 11.27, 23.53], [-9.85, 8.0, 24.01], [-7.96, 7.1, 24.19], [1.43, 2.44, 24.19], [-9.63, 9.94, 25.08], [-0.23, 5.25, 25.09], [1.69, 4.37, 25.3], [0.69, 1.13, 25.71], [-10.61, 6.94, 25.76], [0.47, 2.94, 26.64], [-8.49, 10.36, 26.78], [-7.77, 6.34, 27.1], [2.31, 4.75, 27.39], [-9.8, 6.73, 27.64], [-9.36, 8.73, 27.78], [-11.62, 7.3, 28.25], [1.52, 3.24, 28.7], [-0.48, 4.38, 28.97], [0.19, 0.21, 29.24], [-9.08, 6.8, 29.59], [-8.8, 8.92, 29.72], [2.9, 3.53, 30.3], [0.24, 2.13, 30.26], [-3.29, 1.64, 7.04], [-0.79, 6.44, 6.91], [-1.44, 1.06, 7.45], [-1.18, 3.17, 7.64], [-3.24, 3.55, 7.95], [-3.58, 5.56, 8.25], [0.57, 6.72, 8.49], [-4.77, 2.68, 9.05], [-0.88, 1.22, 9.42], [-6.63, 3.22, 9.58], [-6.38, 5.2, 9.81], [-2.46, 3.62, 10.13], [-2.76, 5.78, 10.39], [1.63, 7.0, 10.58], [-5.85, 3.02, 11.47], [-3.78, 2.65, 11.45], [-5.78, 5.58, 11.9], [-3.87, 4.69, 12.11], [4.52, 6.21, 12.11], [0.64, 7.51, 13.0], [-2.32, 2.85, 13.01], [-0.43, 1.95, 13.19], [-2.41, 4.86, 13.67], [-6.5, 4.61, 13.72], [3.46, 6.71, 14.47], [-3.55, 1.77, 14.79], [-3.75, 3.97, 14.98], [-0.74, 8.52, 15.23], [-5.68, 4.35, 15.61], [0.86, 6.32, 16.05], [-1.42, 4.83, 16.12], [-0.68, 0.78, 16.38], [-2.54, 1.98, 16.69], [-2.76, 3.92, 17.46], [-4.93, 4.09, 17.53], [1.47, 6.85, 17.97], [-0.53, 7.51, 18.08], [-2.87, 6.0, 18.12], [-1.23, 3.95, 19.07], [-3.57, 2.44, 19.12], [-5.58, 3.1, 19.22], [-5.35, 5.86, 19.67], [-1.34, 6.03, 19.73], [-0.55, 1.79, 20.5], [-2.42, 2.99, 20.81], [-2.69, 5.13, 21.08], [-4.97, 3.63, 21.15], [-4.6, 5.61, 21.59], [1.81, 7.62, 21.97], [-6.53, 5.98, 22.21], [-0.55, 8.18, 22.4], [-1.38, 3.24, 22.72], [-3.78, 5.34, 23.47], [-1.69, 5.09, 23.53], [-2.66, 1.82, 24.01], [-0.78, 0.92, 24.19], [-4.74, 2.44, 24.19], [-2.45, 3.76, 25.08], [-6.4, 5.24, 25.09], [-4.49, 4.38, 25.31], [-0.32, 7.31, 25.71], [1.75, 6.95, 25.77], [-5.7, 2.94, 26.65], [-1.32, 4.18, 26.79], [4.58, 6.34, 27.09], [-3.86, 4.75, 27.42], [2.56, 6.73, 27.64], [-2.19, 2.55, 27.8], [0.74, 7.29, 28.29], [-4.63, 3.23, 28.72], [-6.66, 4.38, 28.97], [-0.83, 6.4, 29.26], [3.3, 6.78, 29.59], [-1.6, 2.71, 29.74], [-3.26, 3.45, 30.37], [-0.77, 8.34, 30.26], [-6.83, 3.81, 49.28], [-4.64, 4.59, 47.71], [0.14, 8.46, 46.19], [-4.65, 4.59, 42.7], [0.13, 8.45, 41.15], [-2.85, 3.04, 39.6], [0.09, 8.47, 36.04], [-2.89, 3.02, 34.55], [-4.67, 4.53, 32.85], [-8.24, 7.68, 49.28], [-6.04, 8.45, 47.71], [-6.43, 6.14, 46.19], [-6.05, 8.45, 42.7], [-6.44, 6.13, 41.15], [-4.25, 6.9, 39.6], [-6.49, 6.03, 36.09], [-4.23, 6.85, 34.83], [-5.94, 8.46, 33.08], [-4.25, 6.91, 49.28], [-2.06, 7.68, 47.71], [-2.44, 5.37, 46.19], [-2.07, 7.68, 42.7], [-2.45, 5.36, 41.15], [-0.26, 6.13, 39.6], [-2.48, 5.26, 36.16], [-0.26, 6.09, 34.66], [-2.1, 7.51, 33.09], [-5.66, 10.77, 49.28], [-8.63, 5.36, 47.71], [-3.84, 9.23, 46.19], [-8.64, 5.36, 42.7], [-3.86, 9.22, 41.15], [-6.84, 3.81, 39.6], [-3.88, 9.27, 36.12], [-6.93, 3.75, 34.51], [-8.71, 5.42, 32.91], [1.14, 2.27, 49.28], [-10.03, 9.23, 47.71], [-10.41, 6.91, 46.19], [-10.04, 9.22, 42.7], [-10.43, 6.9, 41.15], [-8.24, 7.67, 39.6], [-10.45, 6.9, 36.22], [-8.22, 7.68, 34.77], [-10.12, 9.19, 33.21], [3.72, 5.36, 49.28], [-12.61, 6.13, 47.71], [-7.83, 10.0, 46.19], [-12.62, 6.13, 42.7], [-7.84, 10.0, 41.15], [-5.66, 10.77, 39.6], [-7.84, 10.04, 36.15], [-5.67, 10.87, 34.65], [-12.67, 6.17, 33.04], [-2.85, 3.04, 49.28], [-0.65, 3.82, 47.71], [-1.03, 1.5, 46.19], [-0.66, 3.81, 42.7], [-1.05, 1.49, 41.15], [1.14, 2.26, 39.6], [-1.17, 1.49, 36.16], [1.06, 2.25, 34.81], [-0.63, 3.8, 33.07], [-0.26, 6.13, 49.28], [1.93, 6.91, 47.71], [1.55, 4.59, 46.19], [1.92, 6.9, 42.7], [1.54, 4.59, 41.15], [3.72, 5.36, 39.6], [1.51, 4.64, 36.19], [3.7, 5.39, 34.68], [1.9, 6.9, 32.84]], "largest_force_eV_per_A": 0.047}, "notes_on_the_results": {"warnings": ["The slab of In₄Sn₃O₁₂ carries a field, by which its levels are put 0.26 eV lower at the interface than in its middle. The values are less sure for that.", "The slab of Cs₂O carries a field, by which its levels are put 0.14 eV higher at the interface than in its middle. The values are less sure for that.", "In r²SCAN's narrower gaps the two crystals' bands overlap, so charge that passes between them may make the offsets too small."]}, "run_times": ["structure search with the learned potential PET-MAD and D3 (300 atoms): 1,486 s on 16 vCPUs (AMD EPYC).", "r²SCAN+rVV10 potentials and edges of a bulk crystal in our DFT code, 2 runs (3 to 38 atoms): 3 to 14 s each on 16 vCPUs (AMD EPYC).", "HSE06 band edges of a bulk crystal in our DFT code (38 atoms): 17 s on 60 vCPUs (AMD EPYC).", "HSE06 band edges of a bulk crystal in our DFT code (3 atoms): 13 s on 16 vCPUs (Intel Xeon).", "r²SCAN+rVV10 relaxation of a slab in our DFT code, 7 runs (72 to 300 atoms): 109 to 1,127 s each on 16 vCPUs (Intel Xeon).", "r²SCAN+rVV10 single point of a slab in our DFT code, 3 runs (300 atoms): 266 to 411 s each on 60 vCPUs (AMD EPYC, Intel Xeon).", "r²SCAN+rVV10 single point of a slab in our DFT code, 4 runs (72 to 228 atoms): 118 to 931 s each on 16 vCPUs (AMD EPYC, Intel Xeon)."]}